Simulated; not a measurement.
{"reaction": "RuCl2(CO)3 + Si2H6 → RuHCl(CO)3 + SiH3SiH2Cl", "what": "Exchange of ligands in the gas: Cl on Ru changes places with H on the Si of Si2H6.", "about": "One reaction of two uncharged molecules in the gas. The first is a precursor for atomic layer or chemical vapour deposition, a fragment of one or the product of its earlier exchanges, and the other a co-reactant, etchant, by-product or radical that it may meet. Such reactions run where doses overlap, and are only analogues of those on a surface. The reaction was listed by rule, so the same pair may react faster in another way, and its molecules may never have been made. Each is taken as a monomer, though some, such as BH3 and many of Al's, dimerise. Formulas show which atoms are joined, and no multiple bonds.", "method": {"program": "PySCF 2.15.1, in Gaussian basis sets with density fitting. Elements beyond Kr have scalar-relativistic core potentials, and lighter ones no relativity.", "search": "The learned potential OrbMol-v2 searched each molecule's shapes, conformers and spins. It sought the path from random guesses with the bonds half made, and by drawing the free molecules together, and followed each saddle down on both sides. Isomers of one complex are taken to interconvert freely.", "structures": "The lowest few forms of each molecule and the lowest path's saddles were relaxed in ωB97X-D3(BJ), in def2-TZVP with def2-SVP on C and H. So were that path's intermediates, and the reactants' complex and the deepest one where the potential binds them by over 34 kJ/mol, in one whole spin. That functional also gave the harmonic vibrations (by finite differences), the dipoles, the Mayer bond orders and the Hirshfeld charges, whose free atoms are spherical, spin-restricted Hartree–Fock ones.", "energies": "Single points on those structures in def2-TZVPD, with no counterpoise correction. ωB97M-V is the main method, and each molecule has the spin that is lowest in it. Open shells are unrestricted, and so is a singlet saddle, pair's complex or molecule with a partly filled d shell, where ωB97X-D3(BJ) finds that lower. Those states were tested for stability only in that functional, from which the others start. The d⁰ molecules of Cr, Ru and Os were tested too, unless a doubt says otherwise, but are taken as open shells only where all four functionals prefer that by 8 kJ/mol or more, since exact exchange favours it. Other singlet molecules are restricted and untested. r²SCAN has no exact exchange, and usually puts barriers too low. Spin–orbit coupling is left out, but for the levels of free O, OH and halogen atoms, which are from separate first-order PBE0 runs in our DFT code.", "CCSD(T)": "On restricted Hartree–Fock orbitals with a frozen core, in def2-TZVPP, plus MP2's change on going to def2-QZVPP. It isn't extrapolated to a complete basis. Transition metals' outer s and p shells, and the d shells of Ga to Br and In to I, are correlated in these valence bases with no counterpoise correction, which overbinds their saddles and complexes (by up to 26 kJ/mol, or 39%, in a few tests in MP2).", "thermal_terms": "Ideal gases at 1 bar, of rigid rotors with unscaled harmonic vibrations, each in one conformer. The entropy of modes under about 100 cm⁻¹ is damped by Grimme's formula. All the methods share these terms.", "rates": "Transition-state theory from the free reactants over each saddle, with Eckart's tunnelling. That is in series with their meeting, as hard spheres 5 Å across, and with the products' parting, by detailed balance with such a meeting (or for a single product, with its falling apart at kT/h). They're forward rates, in the limit of high pressure, with any complex in a steady state. An error of 10 kJ/mol changes one eightfold at 300 °C. The shared entropies' error can be tenfold too, and isn't in the spread."}, "known_errors": ["Against measurements on small molecules, ωB97M-V missed three of our five marks. Its reaction enthalpies are off by 7 kJ/mol on average (8%) in 27 cases with no transition metal, which passed, and by 20 (24%) in 14 with one, which missed. Its 16 rates of abstraction are off threefold on average, which passed. Its 12 other rates are off twentyfold, and their changes between like cases by 106%, which missed. The worst are its only two of transition metals: Ti(NMe2)4 with NH3 is ten million times too slow, for no known reason, and Fe(CO)4 with H2, which changes spin, 20,000 times too fast. Its 20 activation energies are off by 7 kJ/mol (42%), which missed. In that order CCSD(T), which lacks that Ti case, is off by 6%, 16%, elevenfold, eightfold and 21%. Four more cases have no calculated rate. Nearly all the rates are of silanes and germanes, and none is of Mo, W, Ru, Rh or Ir, nor of an exchange between centres, a silylation, an addition to an oxo or a transfer of O.", "In 47 random cases with a rate, most of them small, a separate search from other random starts gave one over ten times higher in 1 (2%), by 300,000 times, and over ten times lower in 2.", "DFT refines only the potential's lowest saddle for a stage, unless that fails. "], "molecules": {"RuCl2(CO)3": {"spin": "singlet", "reacting_bonds": ["Ru–Cl 2.31 Å, order 0.95"], "charges_e": ["Ru +0.39"], "dipole_D": 5.61, "symmetry_number": 1}, "Si2H6": {"spin": "singlet", "reacting_bonds": ["Si–H 1.49 Å, order 0.95"], "charges_e": ["Si +0.20"], "dipole_D": 0.0, "symmetry_number": 6}, "RuHCl(CO)3": {"spin": "singlet", "reacting_bonds": ["Ru–H 1.54 Å, order 0.92"], "charges_e": ["Ru +0.27"], "dipole_D": 3.08, "symmetry_number": 1}, "SiH3SiH2Cl": {"spin": "singlet", "reacting_bonds": ["Si–Cl 2.06 Å, order 1.11"], "charges_e": ["Si +0.25"], "dipole_D": 1.44, "symmetry_number": 1}}, "reaction_enthalpy_at_298_K_kJ_mol": {"ωB97M-V": -76.4, "PW6B95-D3(BJ)": -69.2, "PBE0-D3(BJ)": -68.5, "r²SCAN-D4": -60.0, "CCSD(T)": -76.4, "range": "16.4 kJ/mol, 23% of their mean size", "signs": "agree"}, "of_which_zero_point_kJ_mol": 2.7, "reaction_entropy_at_298_K_J_mol_K": 21.3, "ωB97M-V_reaction_free_energy_at_1_bar_kJ_mol": {"100 °C": -84.3, "200 °C": -86.3, "300 °C": -88.2, "400 °C": -90.1}, "paths": [{"whole_spin": "singlet", "tries": 152, "path": "The lowest found. A lower one may exist.", "stages": [{"imaginary_mode_cm-1": "113i", "enthalpy_over_the_free_reactants_at_298_K_kJ_mol": {"ωB97M-V": -62.2, "PW6B95-D3(BJ)": -54.7, "PBE0-D3(BJ)": -51.8, "r²SCAN-D4": -36.8, "range": "25.4 kJ/mol, 49% of their mean size", "signs": "agree"}, "of_which_zero_point_kJ_mol": 7.0, "entropy_at_298_K_J_mol_K": -177.5, "parting": ["Ru–Cl 2.41 Å, order 0.54", "Si–H 2.15 Å, order 0.17"], "forming": ["Ru–H 1.62 Å, order 0.72", "Si–Cl 2.34 Å, order 0.63"], "other_bonds_between_the_two": ["Ru–Si 2.92 Å, order 0.18", "Cl–Si 2.64 Å, order 0.33"], "charge_on_the_first_reactants_atoms_e": 0.09, "structure_Å": "Ru 0.00 0.00 0.00; C 1.87 -0.54 0.57; O 2.90 -0.85 0.90; C 0.48 1.47 -1.09; O 0.74 2.37 -1.73; C -0.13 -1.18 -1.47; O -0.25 -1.90 -2.34; Cl -0.30 1.42 1.93; Cl -0.87 -1.70 1.47; Si -2.41 0.45 1.60; H -2.90 1.80 1.22; H -3.21 -0.47 0.75; H -1.52 0.42 -0.36; Si -2.76 -0.09 3.83; H -3.39 -1.44 3.90; H -3.67 0.90 4.47; H -1.48 -0.11 4.57"}], "lowest_complexes_found": [{"what": "the products' complex", "enthalpy_over_the_free_reactants_at_298_K_kJ_mol": {"ωB97M-V": -115.1, "PW6B95-D3(BJ)": -99.8, "PBE0-D3(BJ)": -99.5, "r²SCAN-D4": -90.1, "range": "25.0 kJ/mol, 25% of their mean size", "signs": "agree"}, "entropy_at_298_K_J_mol_K": -164.5, "parting": ["Ru–Cl 2.50 Å, order 0.40", "Si–H 3.47 Å, order 0.00"], "forming": ["Ru–H 1.60 Å, order 0.89", "Si–Cl 2.14 Å, order 0.87"], "charge_on_the_first_reactants_atoms_e": -0.01}, {"what": "the reactants' complex", "enthalpy_over_the_free_reactants_at_298_K_kJ_mol": {"ωB97M-V": -84.1, "PW6B95-D3(BJ)": -74.6, "PBE0-D3(BJ)": -71.4, "r²SCAN-D4": -57.8, "range": "26.3 kJ/mol, 37% of their mean size", "signs": "agree"}, "entropy_at_298_K_J_mol_K": -169.1, "parting": ["Ru–Cl 2.38 Å, order 0.80", "Si–H 1.58 Å, order 0.53"], "forming": ["Ru–H 1.74 Å, order 0.37", "Si–Cl 3.01 Å, order 0.10"], "other_bonds_between_the_two": ["Ru–Si 2.84 Å, order 0.25"], "charge_on_the_first_reactants_atoms_e": 0.0}]}], "rates": {"°C": [100, 200, 300, 400], "log10_rate_constant_cm3_per_molecule_and_s": {"ωB97M-V": [-9.5, -9.6, -10.1, -10.8], "PW6B95-D3(BJ)": [-9.5, -9.9, -10.7, -11.3], "PBE0-D3(BJ)": [-9.6, -10.1, -10.9, -11.6], "r²SCAN-D4": [-10.7, -11.6, -12.3, -12.7], "range": [1.2, 2.0, 2.2, 1.9]}, "ωB97M-V_log10_chance_per_collision": [0.0, -0.1, -0.7, -1.4], "ωB97M-V_limited_at_300_°C_by": "a saddle", "ωB97M-V_tunnelling_factor_at_the_highest_saddle": [1.0, 1.0, 1.0, 1.0]}, "doubts": ["Some of these results are doubtful; see the notes after them."], "notes_on_the_results": {"doubts": ["Its highest saddle lies below the free reactants in electronic energy, where transition-state theory overstates the rate. No barrier was sought on the way into the complex before it."]}, "run_times": ["search over shapes, conformers and spins, with the learned potential OrbMol-v2, 4 runs (8 to 9 atoms): 12 to 42 s each on 4 vCPUs (AMD EPYC, Intel Xeon).", "ωB97X-D3(BJ) relaxations and vibrations, and single points in four functionals, in PySCF, 2 runs (9 atoms): 597 to 884 s each on 8 vCPUs (AMD EPYC).", "ωB97X-D3(BJ) relaxations and vibrations, and single points in four functionals, in PySCF, 2 runs (8 atoms): 60 to 114 s each on 4 vCPUs (AMD EPYC, Intel Xeon).", "search for a reaction's path, with the learned potential OrbMol-v2, 2 runs (17 atoms): 628 to 759 s each on 16 vCPUs (AMD EPYC).", "ωB97X-D3(BJ) saddle search and vibrations, and single points in four functionals, in PySCF (17 atoms): 1,657 s on 16 vCPUs (AMD EPYC).", "ωB97X-D3(BJ) relaxation of a complex, its vibrations, and single points in four functionals, in PySCF, 2 runs (17 atoms): 2,608 to 2,774 s each on 16 vCPUs (AMD EPYC, Intel Xeon).", "CCSD(T) in a triple-zeta basis, and MP2 in that and a quadruple-zeta one, in PySCF, 2 runs (9 atoms): 1,111 to 2,289 s each on 16 vCPUs (AMD EPYC).", "CCSD(T) in a triple-zeta basis, and MP2 in that and a quadruple-zeta one, in PySCF, 2 runs (8 atoms): 59 to 179 s each on 4 vCPUs (AMD EPYC)."]}